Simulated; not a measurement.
{"series": "The (100) films of NiAl (CsCl type) with both faces ending in Al, with H on the upper face", "what_changes": "the thickness", "about": "These values are gathered from the members' own records, and the series may have further members that aren't given here. A pair of members is compared in the methods that have both. The methods disagree on it if two put it in opposite orders, each by more than any stated margin, and it's otherwise too close to tell if one is within that margin. Signs are counted likewise. A percentage is null where the mean size is within the margin. Agreement between methods doesn't show that they're right.", "quantities": [{"quantity": "the ballistic conductance per area along [010], in 1/(fΩ m²)", "methods_and_checks": ["Plane-wave DFT in VASP, for perfect, free-standing cuts through the crystal, relaxed in r²SCAN, and scaled to each other method's lattice. The cover has one atom in every 2 repeats of the bare film, or 6.1 per nm². It's perfectly ordered, so it changes the bands but scatters nothing. Its atoms lie 4.0 Å apart, in rows that are 4.0 Å apart and run at 45° to [010] and 0° to [011]. Sizes are nominal. The ballistic conductance counts the open channels at 300 K, and isn't a resistivity. It hasn't been checked against measurements."], "members": [{"member": "0.72 nm, of Al6Ni4H", "note": "Of the bare film. It has moments in r²SCAN, unlike the bulk in these runs. r²SCAN tends to overestimate a metal's moments, so they may be too large or spurious. Of the bare film. Only r²SCAN's values are of a state with spin, as the other methods' final runs have none, which is part of their spread. Of the bare film. Of the bare film. In r²SCAN its moments gain under 5 meV, and weren't checked on denser k-points, so the state with no spin may be as low. Of the bare film. In r²SCAN two starts ended in different states of the spins. ", "r²SCAN": 0.76, "PBEsol": 0.8, "RPBE": 0.803}, {"member": "1.29 nm, of Al10Ni8H", "r²SCAN": 0.834, "PBEsol": 0.836, "RPBE": 0.828}], "agreement": {"margin": 0.03, "all methods": {"on_each_member's_sign": {"agree": 2, "disagree": 0}, "on_each_pair's_order": {"agree": 0, "disagree": 0, "too_close_to_tell": 1}}, "PBEsol against r²SCAN": {"on_each_member's_sign": {"agree": 2, "disagree": 0}, "on_each_pair's_order": {"agree": 1, "disagree": 0}, "mean_difference": 0.021, "mean_absolute_difference_as_percent_of_the_mean_size": 2.6, "mean_absolute_difference_in_changes_between_members_as_percent_of_their_mean_size": 51.4}, "RPBE against r²SCAN": {"on_each_member's_sign": {"agree": 2, "disagree": 0}, "on_each_pair's_order": {"agree": 0, "disagree": 0, "too_close_to_tell": 1}, "mean_difference": 0.0185, "mean_absolute_difference_as_percent_of_the_mean_size": 3.1, "mean_absolute_difference_in_changes_between_members_as_percent_of_their_mean_size": 66.2}}}, {"quantity": "the ballistic conductance per area along [011], in 1/(fΩ m²)", "methods_and_checks": ["Plane-wave DFT in VASP, for perfect, free-standing cuts through the crystal, relaxed in r²SCAN, and scaled to each other method's lattice. The cover has one atom in every 2 repeats of the bare film, or 6.1 per nm². It's perfectly ordered, so it changes the bands but scatters nothing. Its atoms lie 4.0 Å apart, in rows that are 4.0 Å apart and run at 45° to [010] and 0° to [011]. Sizes are nominal. The ballistic conductance counts the open channels at 300 K, and isn't a resistivity. It hasn't been checked against measurements."], "members": [{"member": "0.72 nm, of Al6Ni4H", "note": "Of the bare film. It has moments in r²SCAN, unlike the bulk in these runs. r²SCAN tends to overestimate a metal's moments, so they may be too large or spurious. Of the bare film. Only r²SCAN's values are of a state with spin, as the other methods' final runs have none, which is part of their spread. Of the bare film. Of the bare film. In r²SCAN its moments gain under 5 meV, and weren't checked on denser k-points, so the state with no spin may be as low. Of the bare film. In r²SCAN two starts ended in different states of the spins. ", "r²SCAN": 0.807, "PBEsol": 0.853, "RPBE": 0.852}, {"member": "1.29 nm, of Al10Ni8H", "r²SCAN": 0.878, "PBEsol": 0.882, "RPBE": 0.869}], "agreement": {"margin": 0.03, "all methods": {"on_each_member's_sign": {"agree": 2, "disagree": 0}, "on_each_pair's_order": {"agree": 0, "disagree": 0, "too_close_to_tell": 1}}, "PBEsol against r²SCAN": {"on_each_member's_sign": {"agree": 2, "disagree": 0}, "on_each_pair's_order": {"agree": 0, "disagree": 0, "too_close_to_tell": 1}, "mean_difference": 0.025, "mean_absolute_difference_as_percent_of_the_mean_size": 3.0, "mean_absolute_difference_in_changes_between_members_as_percent_of_their_mean_size": 59.2}, "RPBE against r²SCAN": {"on_each_member's_sign": {"agree": 2, "disagree": 0}, "on_each_pair's_order": {"agree": 0, "disagree": 0, "too_close_to_tell": 1}, "mean_difference": 0.018, "mean_absolute_difference_as_percent_of_the_mean_size": 3.2, "mean_absolute_difference_in_changes_between_members_as_percent_of_their_mean_size": 76.1}}}, {"quantity": "the adsorption energy over half a molecule, in eV", "methods_and_checks": ["Plane-wave DFT in VASP, for perfect, free-standing cuts through the crystal, relaxed in r²SCAN, and scaled to each other method's lattice. The cover has one atom in every 2 repeats of the bare film, or 6.1 per nm². It's perfectly ordered, so it changes the bands but scatters nothing. Its atoms lie 4.0 Å apart, in rows that are 4.0 Å apart and run at 45° to [010] and 0° to [011]. Sizes are nominal. The ballistic conductance counts the open channels at 300 K, and isn't a resistivity. It hasn't been checked against measurements."], "members": [{"member": "0.72 nm, of Al6Ni4H", "note": "Of the bare film. It has moments in r²SCAN, unlike the bulk in these runs. r²SCAN tends to overestimate a metal's moments, so they may be too large or spurious. Of the bare film. Only r²SCAN's values are of a state with spin, as the other methods' final runs have none, which is part of their spread. Of the bare film. Of the bare film. In r²SCAN its moments gain under 5 meV, and weren't checked on denser k-points, so the state with no spin may be as low. Of the bare film. In r²SCAN two starts ended in different states of the spins. ", "r²SCAN": -0.51, "PBEsol": -0.47, "RPBE": -0.4}, {"member": "1.29 nm, of Al10Ni8H", "r²SCAN": -0.39, "PBEsol": -0.36, "RPBE": -0.29}], "agreement": {"margin": 0.03, "all methods": {"on_each_member's_sign": {"agree": 2, "disagree": 0}, "on_each_pair's_order": {"agree": 1, "disagree": 0}}, "PBEsol against r²SCAN": {"on_each_member's_sign": {"agree": 2, "disagree": 0}, "on_each_pair's_order": {"agree": 1, "disagree": 0}, "mean_difference": 0.035, "mean_absolute_difference_as_percent_of_the_mean_size": 7.8, "mean_absolute_difference_in_changes_between_members_as_percent_of_their_mean_size": 8.3}, "RPBE against r²SCAN": {"on_each_member's_sign": {"agree": 2, "disagree": 0}, "on_each_pair's_order": {"agree": 1, "disagree": 0}, "mean_difference": 0.105, "mean_absolute_difference_as_percent_of_the_mean_size": 23.3, "mean_absolute_difference_in_changes_between_members_as_percent_of_their_mean_size": 8.3}}}]}